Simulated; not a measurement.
{"series": "Thermal ALD on TaSi₂(10-12) with SiH3CH3", "what_changes": "the metal's precursor", "about": "These values are gathered from the members' own records, and the series may have further members that aren't given here. A pair of members is compared in the methods that have both. The methods disagree on it if two put it in opposite orders, each by more than any stated margin, and it's otherwise too close to tell if one is within that margin. Signs are counted likewise. A percentage is null where the mean size is within the margin. Agreement between methods doesn't show that they're right.", "quantities": [{"quantity": "the lowest temperature at which the precursor by itself goes on depositing its metal, or a carbide, nitride, oxide or phosphide of it, in K", "methods_and_checks": ["Our own mean-field simulations of thermal ALD on one face of the film, every 25 °C from 50 to 650 °C, with rate constants from plane-wave DFT: rev-vdW-DF2's structures and vibrations, and each functional's single points. Doses are 10 Pa of the precursor for 2 s and 100 Pa of each co-reactant for 10 s. optB88-vdW is close kin to rev-vdW-DF2, and RPBE has no dispersion, which can give a molecule a false barrier to landing. The model has only the film's own surface and buries free carbon only where a quantity says so, so it can miss the decomposition that ends a real window. It assumes that by-products never return, so that an uphill cycle can run, that a dose of Si or B limits itself, and that just one layer of a compound film can react in a cycle, and mixes freely. It also assumes that H and a co-reactant's own species don't crowd the precursor's, though in DFT's layers they do. Many windows rest on that, so a note gives rev-vdW-DF2's value with shared crowding where it differs. Each cycle has its own list of steps, whose choice can change a carbon-bearing precursor's growth hundreds of times, and decide whether there is any. A full layer can jam, since a step's products need their whole size in it, which can give a false lack of growth. Growth can be very sensitive to those sizes: making one residue 7% smaller cut one cycle's a hundredfold, and giving fragments that differ only in H their own sizes, in place of one, moved some onsets by over 200 K, in several functionals alike. Growth counts as the film's where it's near its composition, the precursor doesn't go on depositing with its residues, and no one foreign solid stays favoured, with over one atom a nm² of its foreign elements on the face, through all the doses (in unlimited growth, the precursor's) of the last cycle, or of most of the last ones where they swing. One usually is after some dose, so a real film may be impure. Growth doesn't count as self-limited where a longer dose of the precursor, or of a co-reactant with Al or Zn, was found to raise the deposit steeply, to several layers. All four functionals put every checked deposition from a halide, a carbonyl or RuO4 too far uphill, by about half of its enthalpy's mean size, so a lack of growth, or etching, may be false even where they agree. This model missed our pass mark against published processes (70% of each outcome right, and temperatures within 50 K, better than guessing their median and 75% in order). So did an earlier version, whose cases guided its changes. It ran at its own doses, on flat faces, and is fitted to no case, but wasn't built blind to any. Growth counted, self-limited or not, at any temperature that the paper tried, unless one foreign solid stayed favoured. The figures are rev-vdW-DF2's. Its new cases are too few for a pass. Of 6 processes that grew the metal, it grew it in 3, but all of those are just old cases with one more dose. In 6 that grew an oxide or a nitride, it grew no metal, but nothing else either. For 7 precursors, its temperatures of decomposition were a mean 219 K from the published ones (42% of the absolute temperature; +162 K with its sign), or 120 K (23%; +40 K) if their carbon can become graphite, against 85 K for guessing their median. Many of the published ones are only upper bounds, and one is disputed. On the old cases, which are no test of the changes, it grew the metal in 19 of the 24 that did (RPBE in 4, and rev-vdW-DF2 in 2 if every adsorbate crowds every other), and wrongly in 3 of the 11 that didn't. It was off by 78 K (16%; +58 K) in 18 lowest reported temperatures of growth, against 47 K for guessing, and by 267 K (50%; +255 K) in 8 of decomposition, or 126 K (24%; +37 K) with graphite, against 86 K. Temperatures outside 50 to 650 °C count as those ends, and without graphite 9 of the 15 precursors didn't decompose below 650 °C. Most of the processes that grew the metal burn the ligands of Ru, Rh or Ir, and none confirms the model's growth from a chloride, or of a silicide or an aluminide. The model also missed our pass mark on published processes for Co, Cu, Ni, Pt, W and four nitrides, with no silicide or aluminide among them. They were listed beforehand, but the model was then changed after runs on closely related cycles, and a few weren't calculated. In rev-vdW-DF2 it grew the metal in 13 of 15 that did (7 if every adsorbate crowds every other, and 4 in RPBE), though two of those were only a Cu precursor's own decomposition. The count stayed at 13 until more of nitrogen's steps were added, which made it 14, but that came after these results had been seen, so the gain is no test. It grew the metal in just 2 of 12 more that had been set aside as poorer tests. It grew a conducting nitride in 2 of 10 that did, and only from 450 °C. Of 28 that gave an oxide, another nitride or nothing, it wrongly grew the conductor in 11 (4 with that crowding), and nothing in 14. With O₂ or O₃ as the only co-reactant, all 12 processes of Co, Cu, Ni and W really gave oxides, but it gave the metal in 7. It was off by a mean 122 K (23% of the absolute temperature; +89 K with its sign) in 11 lowest reported temperatures of growth, most of all on the nitrides, against 79 K for guessing their median. In 11 temperatures of decomposition, many only bounds and none on Cu or Ni, it was off by 264 K (51%; +264 K), or 135 K (26%; +84 K) with graphite, against 66 K. Those figures count as 650 °C the 2 that didn't grow below that, and the 7 that didn't decompose (1 with graphite)."], "members": [{"member": "Ta((CH3)3CN)(N(CH3)2)3", "note": "No temperature can be given in rev-vdW-DF2 and RPBE. Any metal from the precursor by itself grows at this compound face's rates, though it would soon cover the face, so such growth may be false. The precursor's carbon has no sink in the model's main runs, so any that stays shuts the face, and limits the growth by assumption. A lack of deposition by the precursor alone, or a window's upper end, is therefore no sign that it's stable. In the other limit, if its carbon can also become graphite with no barrier, which may be too easy, the precursor alone still stops up to 650 °C in rev-vdW-DF2. Other residues, or fragments that don't reach bare C, can still shut the face, so that is no sign of stability either.", "r²SCAN+rVV10": 823.0, "optB88-vdW": 923.0}, {"member": "Ta(CH3)3Cl2", "note": "No temperature can be given in rev-vdW-DF2, r²SCAN+rVV10, optB88-vdW and RPBE. The precursor's carbon has no sink in the model's main runs, so any that stays shuts the face, and limits the growth by assumption. A lack of deposition by the precursor alone, or a window's upper end, is therefore no sign that it's stable. In the other limit, if its carbon can also become graphite with no barrier, which may be too easy, the precursor alone first goes on depositing at 300 °C in rev-vdW-DF2. Only bare C atoms and chains become graphite, so any other fragments can jam the face, and delay that by over 100 K. "}, {"member": "Ta(CH3O)5", "note": "No temperature can be given in r²SCAN+rVV10, optB88-vdW and RPBE. With shared crowding, none. Any metal from the precursor by itself grows at this compound face's rates, though it would soon cover the face, so such growth may be false. The precursor's carbon has no sink in the model's main runs, so any that stays shuts the face, and limits the growth by assumption. A lack of deposition by the precursor alone, or a window's upper end, is therefore no sign that it's stable. In the other limit, if its carbon can also become graphite with no barrier, which may be too easy, the precursor alone still stops up to 650 °C in rev-vdW-DF2. Other residues, or fragments that don't reach bare C, can still shut the face, so that is no sign of stability either. Near or below the simulated amounts of O*, DFT's layers rebuild the face or react, so their saturation is unsure, and a real face may go on reacting.", "rev-vdW-DF2": 773.0}, {"member": "Ta(N(CH3)2)5", "note": "No temperature can be given in rev-vdW-DF2, optB88-vdW and RPBE. Any metal from the precursor by itself grows at this compound face's rates, though it would soon cover the face, so such growth may be false. The precursor's carbon has no sink in the model's main runs, so any that stays shuts the face, and limits the growth by assumption. A lack of deposition by the precursor alone, or a window's upper end, is therefore no sign that it's stable. In the other limit, if its carbon can also become graphite with no barrier, which may be too easy, the precursor alone still stops up to 650 °C in rev-vdW-DF2. Other residues, or fragments that don't reach bare C, can still shut the face, so that is no sign of stability either.", "r²SCAN+rVV10": 898.0}, {"member": "TaBr5", "note": "None up to 923 K in rev-vdW-DF2, r²SCAN+rVV10, optB88-vdW and RPBE. "}, {"member": "TaCl5", "note": "None up to 923 K in rev-vdW-DF2, r²SCAN+rVV10, optB88-vdW and RPBE. "}, {"member": "TaCp(CO)4", "note": "No temperature can be given in rev-vdW-DF2, r²SCAN+rVV10, optB88-vdW and RPBE. The precursor's carbon has no sink in the model's main runs, so any that stays shuts the face, and limits the growth by assumption. A lack of deposition by the precursor alone, or a window's upper end, is therefore no sign that it's stable. In the other limit, if its carbon can also become graphite with no barrier, which may be too easy, the precursor alone still stops up to 650 °C in rev-vdW-DF2. Other residues, or fragments that don't reach bare C, can still shut the face, so that is no sign of stability either. Near or below the simulated amounts of Ta(Cp)*, DFT's layers rebuild the face or react, so their saturation is unsure, and a real face may go on reacting."}, {"member": "TaF5", "note": "None up to 923 K in rev-vdW-DF2, r²SCAN+rVV10, optB88-vdW and RPBE. "}, {"member": "TaH3Cp2", "note": "No temperature can be given in rev-vdW-DF2, r²SCAN+rVV10, optB88-vdW and RPBE. The precursor's carbon has no sink in the model's main runs, so any that stays shuts the face, and limits the growth by assumption. A lack of deposition by the precursor alone, or a window's upper end, is therefore no sign that it's stable. In the other limit, if its carbon can also become graphite with no barrier, which may be too easy, the precursor alone still stops up to 650 °C in rev-vdW-DF2. Other residues, or fragments that don't reach bare C, can still shut the face, so that is no sign of stability either. Near or below the simulated amounts of Ta(Cp)*, DFT's layers rebuild the face or react, so their saturation is unsure, and a real face may go on reacting."}, {"member": "TaI5", "note": "None up to 923 K in rev-vdW-DF2, r²SCAN+rVV10 and optB88-vdW. Any metal from the precursor by itself grows at this compound face's rates, though it would soon cover the face, so such growth may be false. At 650 °C in rev-vdW-DF2 the deposit rises in step with the precursor's dose, though the precursor alone deposits almost nothing. That run has only the shared steps, and may crowd the precursor's own O, N or Si differently, so either result may be false. TaI4 leaves as fast as its vapour pressure in the model allows at 150 °C in rev-vdW-DF2; 125 °C in r²SCAN+rVV10; 200 °C in optB88-vdW. That rate is an upper bound, and the pressure can be several powers of ten off, so any etching, onset or end of growth there is unsure. In rev-vdW-DF2 TaI5's dose is over 10,000 times its vapour pressure at 50 °C, so it would probably just condense there. The model doesn't let it, so any growth there may be false. Near or below the simulated amounts of I*, DFT's layers rebuild the face or react, so their saturation is unsure, and a real face may go on reacting.", "RPBE": 773.0}]}, {"quantity": "the lowest temperature at which one dose of the precursor by itself leaves a C atom a nm² in broken ligands, in K", "methods_and_checks": ["Our own mean-field simulations of thermal ALD on one face of the film, every 25 °C from 50 to 650 °C, with rate constants from plane-wave DFT: rev-vdW-DF2's structures and vibrations, and each functional's single points. Doses are 10 Pa of the precursor for 2 s and 100 Pa of each co-reactant for 10 s. optB88-vdW is close kin to rev-vdW-DF2, and RPBE has no dispersion, which can give a molecule a false barrier to landing. The model has only the film's own surface and buries free carbon only where a quantity says so, so it can miss the decomposition that ends a real window. It assumes that by-products never return, so that an uphill cycle can run, that a dose of Si or B limits itself, and that just one layer of a compound film can react in a cycle, and mixes freely. It also assumes that H and a co-reactant's own species don't crowd the precursor's, though in DFT's layers they do. Many windows rest on that, so a note gives rev-vdW-DF2's value with shared crowding where it differs. Each cycle has its own list of steps, whose choice can change a carbon-bearing precursor's growth hundreds of times, and decide whether there is any. A full layer can jam, since a step's products need their whole size in it, which can give a false lack of growth. Growth can be very sensitive to those sizes: making one residue 7% smaller cut one cycle's a hundredfold, and giving fragments that differ only in H their own sizes, in place of one, moved some onsets by over 200 K, in several functionals alike. Growth counts as the film's where it's near its composition, the precursor doesn't go on depositing with its residues, and no one foreign solid stays favoured, with over one atom a nm² of its foreign elements on the face, through all the doses (in unlimited growth, the precursor's) of the last cycle, or of most of the last ones where they swing. One usually is after some dose, so a real film may be impure. Growth doesn't count as self-limited where a longer dose of the precursor, or of a co-reactant with Al or Zn, was found to raise the deposit steeply, to several layers. All four functionals put every checked deposition from a halide, a carbonyl or RuO4 too far uphill, by about half of its enthalpy's mean size, so a lack of growth, or etching, may be false even where they agree. This model missed our pass mark against published processes (70% of each outcome right, and temperatures within 50 K, better than guessing their median and 75% in order). So did an earlier version, whose cases guided its changes. It ran at its own doses, on flat faces, and is fitted to no case, but wasn't built blind to any. Growth counted, self-limited or not, at any temperature that the paper tried, unless one foreign solid stayed favoured. The figures are rev-vdW-DF2's. Its new cases are too few for a pass. Of 6 processes that grew the metal, it grew it in 3, but all of those are just old cases with one more dose. In 6 that grew an oxide or a nitride, it grew no metal, but nothing else either. For 7 precursors, its temperatures of decomposition were a mean 219 K from the published ones (42% of the absolute temperature; +162 K with its sign), or 120 K (23%; +40 K) if their carbon can become graphite, against 85 K for guessing their median. Many of the published ones are only upper bounds, and one is disputed. On the old cases, which are no test of the changes, it grew the metal in 19 of the 24 that did (RPBE in 4, and rev-vdW-DF2 in 2 if every adsorbate crowds every other), and wrongly in 3 of the 11 that didn't. It was off by 78 K (16%; +58 K) in 18 lowest reported temperatures of growth, against 47 K for guessing, and by 267 K (50%; +255 K) in 8 of decomposition, or 126 K (24%; +37 K) with graphite, against 86 K. Temperatures outside 50 to 650 °C count as those ends, and without graphite 9 of the 15 precursors didn't decompose below 650 °C. Most of the processes that grew the metal burn the ligands of Ru, Rh or Ir, and none confirms the model's growth from a chloride, or of a silicide or an aluminide. The model also missed our pass mark on published processes for Co, Cu, Ni, Pt, W and four nitrides, with no silicide or aluminide among them. They were listed beforehand, but the model was then changed after runs on closely related cycles, and a few weren't calculated. In rev-vdW-DF2 it grew the metal in 13 of 15 that did (7 if every adsorbate crowds every other, and 4 in RPBE), though two of those were only a Cu precursor's own decomposition. The count stayed at 13 until more of nitrogen's steps were added, which made it 14, but that came after these results had been seen, so the gain is no test. It grew the metal in just 2 of 12 more that had been set aside as poorer tests. It grew a conducting nitride in 2 of 10 that did, and only from 450 °C. Of 28 that gave an oxide, another nitride or nothing, it wrongly grew the conductor in 11 (4 with that crowding), and nothing in 14. With O₂ or O₃ as the only co-reactant, all 12 processes of Co, Cu, Ni and W really gave oxides, but it gave the metal in 7. It was off by a mean 122 K (23% of the absolute temperature; +89 K with its sign) in 11 lowest reported temperatures of growth, most of all on the nitrides, against 79 K for guessing their median. In 11 temperatures of decomposition, many only bounds and none on Cu or Ni, it was off by 264 K (51%; +264 K), or 135 K (26%; +84 K) with graphite, against 66 K. Those figures count as 650 °C the 2 that didn't grow below that, and the 7 that didn't decompose (1 with graphite)."], "members": [{"member": "Ta((CH3)3CN)(N(CH3)2)3", "note": "None up to 923 K in RPBE. Perhaps lower in rev-vdW-DF2, r²SCAN+rVV10 and optB88-vdW. With shared crowding, 373 K. Any metal from the precursor by itself grows at this compound face's rates, though it would soon cover the face, so such growth may be false. The precursor's carbon has no sink in the model's main runs, so any that stays shuts the face, and limits the growth by assumption. A lack of deposition by the precursor alone, or a window's upper end, is therefore no sign that it's stable. In the other limit, if its carbon can also become graphite with no barrier, which may be too easy, the precursor alone still stops up to 650 °C in rev-vdW-DF2. Other residues, or fragments that don't reach bare C, can still shut the face, so that is no sign of stability either.", "rev-vdW-DF2": 323.0, "r²SCAN+rVV10": 323.0, "optB88-vdW": 323.0}, {"member": "Ta(CH3)3Cl2", "note": "None up to 923 K in RPBE. Perhaps lower in rev-vdW-DF2, r²SCAN+rVV10 and optB88-vdW. The precursor's carbon has no sink in the model's main runs, so any that stays shuts the face, and limits the growth by assumption. A lack of deposition by the precursor alone, or a window's upper end, is therefore no sign that it's stable. In the other limit, if its carbon can also become graphite with no barrier, which may be too easy, the precursor alone first goes on depositing at 300 °C in rev-vdW-DF2. Only bare C atoms and chains become graphite, so any other fragments can jam the face, and delay that by over 100 K. ", "rev-vdW-DF2": 323.0, "r²SCAN+rVV10": 323.0, "optB88-vdW": 323.0}, {"member": "Ta(CH3O)5", "note": "None up to 923 K in RPBE. Perhaps lower in rev-vdW-DF2 and optB88-vdW. With shared crowding, 423 K. Any metal from the precursor by itself grows at this compound face's rates, though it would soon cover the face, so such growth may be false. The precursor's carbon has no sink in the model's main runs, so any that stays shuts the face, and limits the growth by assumption. A lack of deposition by the precursor alone, or a window's upper end, is therefore no sign that it's stable. In the other limit, if its carbon can also become graphite with no barrier, which may be too easy, the precursor alone still stops up to 650 °C in rev-vdW-DF2. Other residues, or fragments that don't reach bare C, can still shut the face, so that is no sign of stability either. Near or below the simulated amounts of O*, DFT's layers rebuild the face or react, so their saturation is unsure, and a real face may go on reacting.", "rev-vdW-DF2": 323.0, "r²SCAN+rVV10": 348.0, "optB88-vdW": 323.0}, {"member": "Ta(N(CH3)2)5", "note": "None up to 923 K in RPBE. Perhaps lower in rev-vdW-DF2 and r²SCAN+rVV10. Any metal from the precursor by itself grows at this compound face's rates, though it would soon cover the face, so such growth may be false. The precursor's carbon has no sink in the model's main runs, so any that stays shuts the face, and limits the growth by assumption. A lack of deposition by the precursor alone, or a window's upper end, is therefore no sign that it's stable. In the other limit, if its carbon can also become graphite with no barrier, which may be too easy, the precursor alone still stops up to 650 °C in rev-vdW-DF2. Other residues, or fragments that don't reach bare C, can still shut the face, so that is no sign of stability either.", "rev-vdW-DF2": 323.0, "r²SCAN+rVV10": 323.0, "optB88-vdW": 348.0}, {"member": "TaCp(CO)4", "note": "None up to 923 K in RPBE. The precursor's carbon has no sink in the model's main runs, so any that stays shuts the face, and limits the growth by assumption. A lack of deposition by the precursor alone, or a window's upper end, is therefore no sign that it's stable. In the other limit, if its carbon can also become graphite with no barrier, which may be too easy, the precursor alone still stops up to 650 °C in rev-vdW-DF2. Other residues, or fragments that don't reach bare C, can still shut the face, so that is no sign of stability either. Near or below the simulated amounts of Ta(Cp)*, DFT's layers rebuild the face or react, so their saturation is unsure, and a real face may go on reacting.", "rev-vdW-DF2": 548.0, "r²SCAN+rVV10": 598.0, "optB88-vdW": 598.0}, {"member": "TaH3Cp2", "note": "None up to 923 K in RPBE. Perhaps lower in rev-vdW-DF2 and r²SCAN+rVV10. With shared crowding, 348 K. The precursor's carbon has no sink in the model's main runs, so any that stays shuts the face, and limits the growth by assumption. A lack of deposition by the precursor alone, or a window's upper end, is therefore no sign that it's stable. In the other limit, if its carbon can also become graphite with no barrier, which may be too easy, the precursor alone still stops up to 650 °C in rev-vdW-DF2. Other residues, or fragments that don't reach bare C, can still shut the face, so that is no sign of stability either. Near or below the simulated amounts of Ta(Cp)*, DFT's layers rebuild the face or react, so their saturation is unsure, and a real face may go on reacting.", "rev-vdW-DF2": 323.0, "r²SCAN+rVV10": 323.0, "optB88-vdW": 348.0}], "agreement": {"margin": 25.0, "all methods": {"on_each_member's_sign": {"agree": 6, "disagree": 0}, "on_each_pair's_order": {"agree": 5, "disagree": 0, "too_close_to_tell": 10}}, "r²SCAN+rVV10 against rev-vdW-DF2": {"on_each_member's_sign": {"agree": 6, "disagree": 0}, "on_each_pair's_order": {"agree": 5, "disagree": 0, "too_close_to_tell": 10}, "mean_difference": 12.5, "mean_absolute_difference_as_percent_of_the_mean_size": 3.5, "mean_absolute_difference_in_changes_between_members_as_percent_of_their_mean_size": 28.9}, "optB88-vdW against rev-vdW-DF2": {"on_each_member's_sign": {"agree": 6, "disagree": 0}, "on_each_pair's_order": {"agree": 5, "disagree": 0, "too_close_to_tell": 10}, "mean_difference": 16.7, "mean_absolute_difference_as_percent_of_the_mean_size": 4.6, "mean_absolute_difference_in_changes_between_members_as_percent_of_their_mean_size": 31.1}}}, {"quantity": "the lowest temperature at which the precursor by itself goes on depositing if its carbon can also become graphite with no barrier, in K", "methods_and_checks": ["Our own mean-field simulations of thermal ALD on one face of the film, every 25 °C from 50 to 650 °C, with rate constants from plane-wave DFT: rev-vdW-DF2's structures and vibrations, and each functional's single points. Doses are 10 Pa of the precursor for 2 s and 100 Pa of each co-reactant for 10 s. optB88-vdW is close kin to rev-vdW-DF2, and RPBE has no dispersion, which can give a molecule a false barrier to landing. The model has only the film's own surface and buries free carbon only where a quantity says so, so it can miss the decomposition that ends a real window. It assumes that by-products never return, so that an uphill cycle can run, that a dose of Si or B limits itself, and that just one layer of a compound film can react in a cycle, and mixes freely. It also assumes that H and a co-reactant's own species don't crowd the precursor's, though in DFT's layers they do. Many windows rest on that, so a note gives rev-vdW-DF2's value with shared crowding where it differs. Each cycle has its own list of steps, whose choice can change a carbon-bearing precursor's growth hundreds of times, and decide whether there is any. A full layer can jam, since a step's products need their whole size in it, which can give a false lack of growth. Growth can be very sensitive to those sizes: making one residue 7% smaller cut one cycle's a hundredfold, and giving fragments that differ only in H their own sizes, in place of one, moved some onsets by over 200 K, in several functionals alike. Growth counts as the film's where it's near its composition, the precursor doesn't go on depositing with its residues, and no one foreign solid stays favoured, with over one atom a nm² of its foreign elements on the face, through all the doses (in unlimited growth, the precursor's) of the last cycle, or of most of the last ones where they swing. One usually is after some dose, so a real film may be impure. Growth doesn't count as self-limited where a longer dose of the precursor, or of a co-reactant with Al or Zn, was found to raise the deposit steeply, to several layers. All four functionals put every checked deposition from a halide, a carbonyl or RuO4 too far uphill, by about half of its enthalpy's mean size, so a lack of growth, or etching, may be false even where they agree. This model missed our pass mark against published processes (70% of each outcome right, and temperatures within 50 K, better than guessing their median and 75% in order). So did an earlier version, whose cases guided its changes. It ran at its own doses, on flat faces, and is fitted to no case, but wasn't built blind to any. Growth counted, self-limited or not, at any temperature that the paper tried, unless one foreign solid stayed favoured. The figures are rev-vdW-DF2's. Its new cases are too few for a pass. Of 6 processes that grew the metal, it grew it in 3, but all of those are just old cases with one more dose. In 6 that grew an oxide or a nitride, it grew no metal, but nothing else either. For 7 precursors, its temperatures of decomposition were a mean 219 K from the published ones (42% of the absolute temperature; +162 K with its sign), or 120 K (23%; +40 K) if their carbon can become graphite, against 85 K for guessing their median. Many of the published ones are only upper bounds, and one is disputed. On the old cases, which are no test of the changes, it grew the metal in 19 of the 24 that did (RPBE in 4, and rev-vdW-DF2 in 2 if every adsorbate crowds every other), and wrongly in 3 of the 11 that didn't. It was off by 78 K (16%; +58 K) in 18 lowest reported temperatures of growth, against 47 K for guessing, and by 267 K (50%; +255 K) in 8 of decomposition, or 126 K (24%; +37 K) with graphite, against 86 K. Temperatures outside 50 to 650 °C count as those ends, and without graphite 9 of the 15 precursors didn't decompose below 650 °C. Most of the processes that grew the metal burn the ligands of Ru, Rh or Ir, and none confirms the model's growth from a chloride, or of a silicide or an aluminide. The model also missed our pass mark on published processes for Co, Cu, Ni, Pt, W and four nitrides, with no silicide or aluminide among them. They were listed beforehand, but the model was then changed after runs on closely related cycles, and a few weren't calculated. In rev-vdW-DF2 it grew the metal in 13 of 15 that did (7 if every adsorbate crowds every other, and 4 in RPBE), though two of those were only a Cu precursor's own decomposition. The count stayed at 13 until more of nitrogen's steps were added, which made it 14, but that came after these results had been seen, so the gain is no test. It grew the metal in just 2 of 12 more that had been set aside as poorer tests. It grew a conducting nitride in 2 of 10 that did, and only from 450 °C. Of 28 that gave an oxide, another nitride or nothing, it wrongly grew the conductor in 11 (4 with that crowding), and nothing in 14. With O₂ or O₃ as the only co-reactant, all 12 processes of Co, Cu, Ni and W really gave oxides, but it gave the metal in 7. It was off by a mean 122 K (23% of the absolute temperature; +89 K with its sign) in 11 lowest reported temperatures of growth, most of all on the nitrides, against 79 K for guessing their median. In 11 temperatures of decomposition, many only bounds and none on Cu or Ni, it was off by 264 K (51%; +264 K), or 135 K (26%; +84 K) with graphite, against 66 K. Those figures count as 650 °C the 2 that didn't grow below that, and the 7 that didn't decompose (1 with graphite)."], "members": [{"member": "Ta((CH3)3CN)(N(CH3)2)3", "note": "No temperature can be given in rev-vdW-DF2 and RPBE. Any metal from the precursor by itself grows at this compound face's rates, though it would soon cover the face, so such growth may be false. The precursor's carbon has no sink in the model's main runs, so any that stays shuts the face, and limits the growth by assumption. A lack of deposition by the precursor alone, or a window's upper end, is therefore no sign that it's stable. In the other limit, if its carbon can also become graphite with no barrier, which may be too easy, the precursor alone still stops up to 650 °C in rev-vdW-DF2. Other residues, or fragments that don't reach bare C, can still shut the face, so that is no sign of stability either.", "r²SCAN+rVV10": 648.0, "optB88-vdW": 573.0}, {"member": "Ta(CH3)3Cl2", "note": "No temperature can be given in RPBE. The precursor's carbon has no sink in the model's main runs, so any that stays shuts the face, and limits the growth by assumption. A lack of deposition by the precursor alone, or a window's upper end, is therefore no sign that it's stable. In the other limit, if its carbon can also become graphite with no barrier, which may be too easy, the precursor alone first goes on depositing at 300 °C in rev-vdW-DF2. Only bare C atoms and chains become graphite, so any other fragments can jam the face, and delay that by over 100 K. ", "rev-vdW-DF2": 573.0, "r²SCAN+rVV10": 823.0, "optB88-vdW": 598.0}, {"member": "Ta(CH3O)5", "note": "No temperature can be given in rev-vdW-DF2, r²SCAN+rVV10, optB88-vdW and RPBE. Any metal from the precursor by itself grows at this compound face's rates, though it would soon cover the face, so such growth may be false. The precursor's carbon has no sink in the model's main runs, so any that stays shuts the face, and limits the growth by assumption. A lack of deposition by the precursor alone, or a window's upper end, is therefore no sign that it's stable. In the other limit, if its carbon can also become graphite with no barrier, which may be too easy, the precursor alone still stops up to 650 °C in rev-vdW-DF2. Other residues, or fragments that don't reach bare C, can still shut the face, so that is no sign of stability either. Near or below the simulated amounts of O*, DFT's layers rebuild the face or react, so their saturation is unsure, and a real face may go on reacting."}, {"member": "Ta(N(CH3)2)5", "note": "No temperature can be given in rev-vdW-DF2, optB88-vdW and RPBE. Any metal from the precursor by itself grows at this compound face's rates, though it would soon cover the face, so such growth may be false. The precursor's carbon has no sink in the model's main runs, so any that stays shuts the face, and limits the growth by assumption. A lack of deposition by the precursor alone, or a window's upper end, is therefore no sign that it's stable. In the other limit, if its carbon can also become graphite with no barrier, which may be too easy, the precursor alone still stops up to 650 °C in rev-vdW-DF2. Other residues, or fragments that don't reach bare C, can still shut the face, so that is no sign of stability either.", "r²SCAN+rVV10": 898.0}, {"member": "TaCp(CO)4", "note": "No temperature can be given in rev-vdW-DF2, r²SCAN+rVV10, optB88-vdW and RPBE. The precursor's carbon has no sink in the model's main runs, so any that stays shuts the face, and limits the growth by assumption. A lack of deposition by the precursor alone, or a window's upper end, is therefore no sign that it's stable. In the other limit, if its carbon can also become graphite with no barrier, which may be too easy, the precursor alone still stops up to 650 °C in rev-vdW-DF2. Other residues, or fragments that don't reach bare C, can still shut the face, so that is no sign of stability either. Near or below the simulated amounts of Ta(Cp)*, DFT's layers rebuild the face or react, so their saturation is unsure, and a real face may go on reacting."}, {"member": "TaH3Cp2", "note": "No temperature can be given in rev-vdW-DF2, r²SCAN+rVV10, optB88-vdW and RPBE. The precursor's carbon has no sink in the model's main runs, so any that stays shuts the face, and limits the growth by assumption. A lack of deposition by the precursor alone, or a window's upper end, is therefore no sign that it's stable. In the other limit, if its carbon can also become graphite with no barrier, which may be too easy, the precursor alone still stops up to 650 °C in rev-vdW-DF2. Other residues, or fragments that don't reach bare C, can still shut the face, so that is no sign of stability either. Near or below the simulated amounts of Ta(Cp)*, DFT's layers rebuild the face or react, so their saturation is unsure, and a real face may go on reacting."}], "agreement": {"margin": 25.0, "all methods": {"on_each_member's_sign": {"agree": 2, "disagree": 0}, "on_each_pair's_order": {"agree": 0, "disagree": 0, "too_close_to_tell": 1}}, "optB88-vdW against r²SCAN+rVV10": {"on_each_member's_sign": {"agree": 2, "disagree": 0}, "on_each_pair's_order": {"agree": 0, "disagree": 0, "too_close_to_tell": 1}, "mean_difference": -150.0, "mean_absolute_difference_as_percent_of_the_mean_size": 20.4, "mean_absolute_difference_in_changes_between_members_as_percent_of_their_mean_size": 85.7}}}, {"quantity": "the width of the film's window of self-limited growth up to 400 °C, in K (25 for each temperature in it)", "methods_and_checks": ["Our own mean-field simulations of thermal ALD on one face of the film, every 25 °C from 50 to 650 °C, with rate constants from plane-wave DFT: rev-vdW-DF2's structures and vibrations, and each functional's single points. Doses are 10 Pa of the precursor for 2 s and 100 Pa of each co-reactant for 10 s. optB88-vdW is close kin to rev-vdW-DF2, and RPBE has no dispersion, which can give a molecule a false barrier to landing. The model has only the film's own surface and buries free carbon only where a quantity says so, so it can miss the decomposition that ends a real window. It assumes that by-products never return, so that an uphill cycle can run, that a dose of Si or B limits itself, and that just one layer of a compound film can react in a cycle, and mixes freely. It also assumes that H and a co-reactant's own species don't crowd the precursor's, though in DFT's layers they do. Many windows rest on that, so a note gives rev-vdW-DF2's value with shared crowding where it differs. Each cycle has its own list of steps, whose choice can change a carbon-bearing precursor's growth hundreds of times, and decide whether there is any. A full layer can jam, since a step's products need their whole size in it, which can give a false lack of growth. Growth can be very sensitive to those sizes: making one residue 7% smaller cut one cycle's a hundredfold, and giving fragments that differ only in H their own sizes, in place of one, moved some onsets by over 200 K, in several functionals alike. Growth counts as the film's where it's near its composition, the precursor doesn't go on depositing with its residues, and no one foreign solid stays favoured, with over one atom a nm² of its foreign elements on the face, through all the doses (in unlimited growth, the precursor's) of the last cycle, or of most of the last ones where they swing. One usually is after some dose, so a real film may be impure. Growth doesn't count as self-limited where a longer dose of the precursor, or of a co-reactant with Al or Zn, was found to raise the deposit steeply, to several layers. All four functionals put every checked deposition from a halide, a carbonyl or RuO4 too far uphill, by about half of its enthalpy's mean size, so a lack of growth, or etching, may be false even where they agree. This model missed our pass mark against published processes (70% of each outcome right, and temperatures within 50 K, better than guessing their median and 75% in order). So did an earlier version, whose cases guided its changes. It ran at its own doses, on flat faces, and is fitted to no case, but wasn't built blind to any. Growth counted, self-limited or not, at any temperature that the paper tried, unless one foreign solid stayed favoured. The figures are rev-vdW-DF2's. Its new cases are too few for a pass. Of 6 processes that grew the metal, it grew it in 3, but all of those are just old cases with one more dose. In 6 that grew an oxide or a nitride, it grew no metal, but nothing else either. For 7 precursors, its temperatures of decomposition were a mean 219 K from the published ones (42% of the absolute temperature; +162 K with its sign), or 120 K (23%; +40 K) if their carbon can become graphite, against 85 K for guessing their median. Many of the published ones are only upper bounds, and one is disputed. On the old cases, which are no test of the changes, it grew the metal in 19 of the 24 that did (RPBE in 4, and rev-vdW-DF2 in 2 if every adsorbate crowds every other), and wrongly in 3 of the 11 that didn't. It was off by 78 K (16%; +58 K) in 18 lowest reported temperatures of growth, against 47 K for guessing, and by 267 K (50%; +255 K) in 8 of decomposition, or 126 K (24%; +37 K) with graphite, against 86 K. Temperatures outside 50 to 650 °C count as those ends, and without graphite 9 of the 15 precursors didn't decompose below 650 °C. Most of the processes that grew the metal burn the ligands of Ru, Rh or Ir, and none confirms the model's growth from a chloride, or of a silicide or an aluminide. The model also missed our pass mark on published processes for Co, Cu, Ni, Pt, W and four nitrides, with no silicide or aluminide among them. They were listed beforehand, but the model was then changed after runs on closely related cycles, and a few weren't calculated. In rev-vdW-DF2 it grew the metal in 13 of 15 that did (7 if every adsorbate crowds every other, and 4 in RPBE), though two of those were only a Cu precursor's own decomposition. The count stayed at 13 until more of nitrogen's steps were added, which made it 14, but that came after these results had been seen, so the gain is no test. It grew the metal in just 2 of 12 more that had been set aside as poorer tests. It grew a conducting nitride in 2 of 10 that did, and only from 450 °C. Of 28 that gave an oxide, another nitride or nothing, it wrongly grew the conductor in 11 (4 with that crowding), and nothing in 14. With O₂ or O₃ as the only co-reactant, all 12 processes of Co, Cu, Ni and W really gave oxides, but it gave the metal in 7. It was off by a mean 122 K (23% of the absolute temperature; +89 K with its sign) in 11 lowest reported temperatures of growth, most of all on the nitrides, against 79 K for guessing their median. In 11 temperatures of decomposition, many only bounds and none on Cu or Ni, it was off by 264 K (51%; +264 K), or 135 K (26%; +84 K) with graphite, against 66 K. Those figures count as 650 °C the 2 that didn't grow below that, and the 7 that didn't decompose (1 with graphite)."], "members": [{"member": "Ta((CH3)3CN)(N(CH3)2)3", "note": "Any metal from the precursor by itself grows at this compound face's rates, though it would soon cover the face, so such growth may be false. The precursor's carbon has no sink in the model's main runs, so any that stays shuts the face, and limits the growth by assumption. A lack of deposition by the precursor alone, or a window's upper end, is therefore no sign that it's stable. In the other limit, if its carbon can also become graphite with no barrier, which may be too easy, the precursor alone still stops up to 650 °C in rev-vdW-DF2. Other residues, or fragments that don't reach bare C, can still shut the face, so that is no sign of stability either. Near or below the simulated amounts of Si*, DFT's layers rebuild the face or react, so their saturation is unsure, and a real face may go on reacting.", "rev-vdW-DF2": 0.0, "r²SCAN+rVV10": 0.0, "optB88-vdW": 0.0, "RPBE": 0.0}, {"member": "Ta(CH3)3Cl2", "note": "The precursor's carbon has no sink in the model's main runs, so any that stays shuts the face, and limits the growth by assumption. A lack of deposition by the precursor alone, or a window's upper end, is therefore no sign that it's stable. In the other limit, if its carbon can also become graphite with no barrier, which may be too easy, the precursor alone first goes on depositing at 300 °C in rev-vdW-DF2. Only bare C atoms and chains become graphite, so any other fragments can jam the face, and delay that by over 100 K. Near or below the simulated amounts of Si*, DFT's layers rebuild the face or react, so their saturation is unsure, and a real face may go on reacting.", "rev-vdW-DF2": 0.0, "r²SCAN+rVV10": 0.0, "optB88-vdW": 0.0, "RPBE": 0.0}, {"member": "Ta(CH3O)5", "note": "Any metal from the precursor by itself grows at this compound face's rates, though it would soon cover the face, so such growth may be false. The precursor's carbon has no sink in the model's main runs, so any that stays shuts the face, and limits the growth by assumption. A lack of deposition by the precursor alone, or a window's upper end, is therefore no sign that it's stable. In the other limit, if its carbon can also become graphite with no barrier, which may be too easy, the precursor alone still stops up to 650 °C in rev-vdW-DF2. Other residues, or fragments that don't reach bare C, can still shut the face, so that is no sign of stability either. Near or below the simulated amounts of O* and Si*, DFT's layers rebuild the face or react, so their saturation is unsure, and a real face may go on reacting.", "rev-vdW-DF2": 0.0, "r²SCAN+rVV10": 0.0, "optB88-vdW": 0.0, "RPBE": 0.0}, {"member": "Ta(N(CH3)2)5", "note": "Any metal from the precursor by itself grows at this compound face's rates, though it would soon cover the face, so such growth may be false. The precursor's carbon has no sink in the model's main runs, so any that stays shuts the face, and limits the growth by assumption. A lack of deposition by the precursor alone, or a window's upper end, is therefore no sign that it's stable. In the other limit, if its carbon can also become graphite with no barrier, which may be too easy, the precursor alone still stops up to 650 °C in rev-vdW-DF2. Other residues, or fragments that don't reach bare C, can still shut the face, so that is no sign of stability either. Near or below the simulated amounts of Si*, DFT's layers rebuild the face or react, so their saturation is unsure, and a real face may go on reacting.", "rev-vdW-DF2": 0.0, "r²SCAN+rVV10": 0.0, "optB88-vdW": 0.0, "RPBE": 0.0}, {"member": "TaBr5", "note": "In rev-vdW-DF2 at 400 °C a dose converts or removes nearly all of the main solid in the one layer within reach, so with a deeper reach it might go on. Near or below the simulated amounts of Si*, DFT's layers rebuild the face or react, so their saturation is unsure, and a real face may go on reacting.", "rev-vdW-DF2": 0.0, "r²SCAN+rVV10": 0.0, "optB88-vdW": 0.0, "RPBE": 0.0}, {"member": "TaCl5", "note": "Near or below the simulated amounts of Si*, DFT's layers rebuild the face or react, so their saturation is unsure, and a real face may go on reacting.", "rev-vdW-DF2": 0.0, "r²SCAN+rVV10": 0.0, "optB88-vdW": 0.0, "RPBE": 0.0}, {"member": "TaCp(CO)4", "note": "The precursor's carbon has no sink in the model's main runs, so any that stays shuts the face, and limits the growth by assumption. A lack of deposition by the precursor alone, or a window's upper end, is therefore no sign that it's stable. In the other limit, if its carbon can also become graphite with no barrier, which may be too easy, the precursor alone still stops up to 650 °C in rev-vdW-DF2. Other residues, or fragments that don't reach bare C, can still shut the face, so that is no sign of stability either. Near or below the simulated amounts of Ta(Cp)* and Si*, DFT's layers rebuild the face or react, so their saturation is unsure, and a real face may go on reacting.", "rev-vdW-DF2": 0.0, "r²SCAN+rVV10": 0.0, "optB88-vdW": 0.0, "RPBE": 0.0}, {"member": "TaF5", "note": "Near or below the simulated amounts of Si*, DFT's layers rebuild the face or react, so their saturation is unsure, and a real face may go on reacting.", "rev-vdW-DF2": 0.0, "r²SCAN+rVV10": 0.0, "optB88-vdW": 0.0, "RPBE": 0.0}, {"member": "TaH3Cp2", "note": "The precursor's carbon has no sink in the model's main runs, so any that stays shuts the face, and limits the growth by assumption. A lack of deposition by the precursor alone, or a window's upper end, is therefore no sign that it's stable. In the other limit, if its carbon can also become graphite with no barrier, which may be too easy, the precursor alone still stops up to 650 °C in rev-vdW-DF2. Other residues, or fragments that don't reach bare C, can still shut the face, so that is no sign of stability either. Near or below the simulated amounts of Ta(Cp)* and Si*, DFT's layers rebuild the face or react, so their saturation is unsure, and a real face may go on reacting.", "rev-vdW-DF2": 0.0, "r²SCAN+rVV10": 0.0, "optB88-vdW": 0.0, "RPBE": 0.0}, {"member": "TaI5", "note": "Any metal from the precursor by itself grows at this compound face's rates, though it would soon cover the face, so such growth may be false. At 650 °C in rev-vdW-DF2 the deposit rises in step with the precursor's dose, though the precursor alone deposits almost nothing. That run has only the shared steps, and may crowd the precursor's own O, N or Si differently, so either result may be false. TaI4 leaves as fast as its vapour pressure in the model allows at 150 °C in rev-vdW-DF2; 125 °C in r²SCAN+rVV10; 200 to 225 °C in optB88-vdW. That rate is an upper bound, and the pressure can be several powers of ten off, so any etching, onset or end of growth there is unsure. In rev-vdW-DF2 TaI5's dose is over 10,000 times its vapour pressure at 50 °C, so it would probably just condense there. The model doesn't let it, so any growth there may be false. In rev-vdW-DF2 at 300 to 400 °C a dose converts or removes nearly all of the main solid in the one layer within reach, so with a deeper reach it might go on. Near or below the simulated amounts of I* and Si*, DFT's layers rebuild the face or react, so their saturation is unsure, and a real face may go on reacting.", "rev-vdW-DF2": 0.0, "r²SCAN+rVV10": 0.0, "optB88-vdW": 0.0}]}]}